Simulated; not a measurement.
{"material": "R-3m MgB₉N(0001) on F-43m InSb(111)A", "family": "junctions of semiconductors and insulators", "design": {"substrate": "InSb", "film": "MgB9N", "fit": 1}, "method": "One abrupt interface between two stoichiometric slabs in vacuum, at 0 K, with the film strained to the substrate. Indices are on the axes of each space group's standard setting. Each crystal was relaxed beforehand in r²SCAN+rVV10 in VASP. The learned potential PET-MAD ranked its faces and endings, and with D3 chose the arrangement, and but for magnetic metals and some other magnets set the film's thinning and inner displacements and each slab's far face, which DFT holds as they are. r²SCAN+rVV10 in our DFT code (PAW, 480 eV, dipole correction) relaxed up to 6 Å on each side of the interface, and the same atoms of each slab alone, for up to three pairs of endings. The values are those of the pair with the highest work of separation less the cost of its two cuts, which is the potential's less what the bare slabs gain in DFT. Band edges are those of the unstrained bulk crystals in HSE06, plus any spin–orbit shift from r²SCAN in VASP, lined up by the atoms' potentials in each slab's middle, and followed to the interface along any field there.", "check_against_measurements": {"summary": "The valence offsets were compared with published measurements on 103 pairs, whatever face was measured, and the conduction offsets on 40, many of them derived from measured gaps. They were 0.91 and 0.93 eV off (root mean square). Half of the valence offsets were within 0.38 eV, but 19 missed by over 1 eV, and the worst by 3.9 eV. Sorted afterwards, those with a face that is said to be made neutral by a partly filled plane, or with a warning of a field, did no better than predicting no change, and those with a gap of over 6 eV were about 1.2 eV off. The work and the dipole are unchecked. About a fifth of the library was added after this comparison: most of its magnets, ordered alloys and semimetals, every crystal of over 24 atoms, and those with Pr, Nd or a noble gas.", "properties": {"valence offset": {"bar": "missed, with a mean error in a change of 0.92 eV, against a bar of 0.35 and 1.76 for predicting no change", "least_change_taken_as_resolved": "0.95 eV"}, "conduction offset": {"bar": "missed, with a mean error in a change of 0.70 eV, against a bar of 0.35 and 1.42 for predicting no change", "least_change_taken_as_resolved": "0.95 eV"}}}, "known_limit": "Our DFT code often warns that a k-mesh, which is shifted off Γ, lacks the crystal's symmetry. For 107 bulk crystals with that warning, the HSE06 gaps were within 0.1 eV of VASP's. Its effect on the slabs is untested.", "warnings": ["Nothing tests how far the two crystals would react in time, or whether this interface could be grown. Other faces, endings or oxygen contents can give very different values."], "caution": "Some of these results are doubtful; see the notes after them.", "substrate": {"formula": "InSb", "space_group": "F-43m", "lattice_lengths_A": [6.528, 6.528, 6.528], "face": "(111)A", "cells_in_the_ending": 4, "outer_planes_before_relaxing": "Sb, In₄ at 2.8 Å", "on_the_relaxed_bare_face": "each element's outermost atom lies at a depth of 0.0 Å for Sb and 1.8 Å for In", "hse06_gap_eV": 0.09, "r2scan_rvv10_gap_without_spin_orbit_coupling_eV": 0.09, "spin_orbit_coupling_included": true, "bare_ionisation_energy_eV": 4.68, "bare_electron_affinity_eV": 4.59}, "film": {"formula": "MgB9N", "space_group": "R-3m", "lattice_lengths_A": [5.476, 5.476, 19.963], "face": "(0001)", "cells_in_the_ending": 1, "outer_planes_before_relaxing": "MgB₃, B₃ at 1.4 Å, N at 2.1 Å, B₃ at 2.4 Å", "on_the_relaxed_bare_face": "each element's outermost atom lies at a depth of 0.0 Å for B, 0.2 Å for Mg and 2.2 Å for N", "note": "The lattice lengths are the unstrained crystal's, and the bare levels the strained film's.", "hse06_gap_eV": 2.35, "r2scan_rvv10_gap_without_spin_orbit_coupling_eV": 1.86, "spin_orbit_coupling_included": false, "bare_ionisation_energy_eV": 5.25, "bare_electron_affinity_eV": 2.89}, "fit": "3 cells of MgB₉N(0001) on 4 of InSb(111)A, with [1-100] along [10-1], in 73.8 Å² and 246 atoms; the film is strained by −2.7% and −2.7% in the plane and +1.6% along its normal", "values": {"valence_offset_eV": -0.66, "conduction_offset_eV": 1.61, "work_of_separation_J_per_m2": 1.1, "shortest_distance_across_A": 2.23, "interface_dipole_eV": -0.09, "alignment": "straddling (type I), with the lower conduction edge in InSb and the higher valence edge in InSb"}, "standard_errors": {}, "definitions": {"valence_offset_eV": "The film's valence edge less the substrate's.", "conduction_offset_eV": "The film's conduction edge less the substrate's.", "work_of_separation_J_per_m2": "The energy to part the interface into two relaxed slabs, with the film still strained.", "shortest_distance_across_A": "The shortest distance between an atom of the substrate and one of the film.", "interface_dipole_eV": "How far joining raises the film's levels against the substrate's, from where a common vacuum level puts them."}, "search": ["the learned potential PET-MAD, with D3's dispersion, relaxed 32 placings of 2 pairs of endings, and has a work of separation of 1.23 J/m² for this one", "InSb(111)A is made neutral by a partly filled outer plane, and ends, before relaxing and in 4 cells of its face, in Sb, In₄ at 2.8 Å", "MgB₉N ends, before relaxing and in one cell of its face, in MgB₃, B₃ at 1.4 Å, N at 2.1 Å, B₃ at 2.4 Å"], "other_endings": ["in the same DFT with InSb ending in In₃, Sb₄ at 0.9 Å, which ranks 0.11 J/m² behind: valence offset −0.41 eV, conduction offset +1.86 eV, dipole +0.65 eV and work of separation 0.90 J/m², with a bare ionisation energy of 4.19 eV for InSb and B–In nearest across (its joined cell's furthest atom, of Sb, moved 1.94 Å; less sure, for a field in a slab, states deep in a bare slab's gap and a rearranged joined cell)"], "bonding": "shortest distance across 2.23 Å (B–Sb, the film's atom first); contacts within 1.17 times their covalent radii and 0.7 Å of both atoms' shortest: B–Sb 4.1 per nm² at 2.23–2.39 Å, B–In 2.7 per nm² at 2.35–2.38 Å, Mg–In 1.4 per nm² at 2.85 Å", "structure": {"cell_A": [[9.231, 0.0, 0.0], [-4.616, 7.995, 0.0], [0.0, 0.0, 56.0]], "symbols": "Sb Sb Sb In In In In Sb Sb Sb Sb In In In In Sb Sb Sb Sb In In In In Sb Sb Sb Sb In In In In Sb Sb Sb Sb In In In In Sb Sb Sb Sb In In In In Sb Mg B B B B B B N B B B B B B N B B B B B B Mg Mg B B B B B B N B B B B B B N B B B B B B Mg Mg B B B B B B N B B B B B B N B B B B B B Mg Mg B B B B B B N B B B B B B N B B B B B B Mg Mg B B B B B B N B B B B B B N B B B B B B Mg Mg B B B B B B N B B B B B B N B B B B B B Mg Mg B B B B B B N B B B B B B N B B B B B B Mg Mg B B B B B B N B B B B B B N B B B B B B Mg Mg B B B B B B N B B B B B B N B B B B B B Mg", "substrate_atoms": 48, "positions_from_the_learned_potential_A": [[9.16, 0.04, 7.14], [6.93, 3.9, 7.13], [4.7, 0.04, 7.13], [2.32, 0.72, 8.42], [-0.51, 5.63, 8.42], [6.93, 1.33, 8.43], [5.15, 5.63, 8.43], [2.31, 1.35, 11.18], [0.01, 5.32, 11.18], [6.92, 1.33, 11.24], [4.6, 5.32, 11.18], [4.62, 2.66, 12.14], [2.31, 6.66, 12.14], [0.0, 2.66, 12.14], [-2.31, 6.66, 12.14], [4.62, 2.66, 14.96], [2.31, 6.66, 14.96], [0.0, 2.66, 14.96], [-2.31, 6.66, 14.96], [-2.31, 4.0, 15.91], [-4.62, 7.99, 15.91], [2.31, 4.0, 15.91], [0.0, 7.99, 15.91], [-2.31, 4.0, 18.73], [-4.62, 7.99, 18.73], [2.31, 4.0, 18.73], [0.0, 7.99, 18.73], [-0.0, 5.33, 19.68], [2.31, 1.33, 19.68], [4.62, 5.33, 19.68], [6.92, 1.33, 19.68], [-0.0, 5.33, 22.5], [2.31, 1.33, 22.5], [4.62, 5.33, 22.5], [6.92, 1.33, 22.5], [2.31, 6.69, 23.41], [4.64, 2.65, 23.4], [-2.31, 6.66, 23.55], [-0.02, 2.64, 23.43], [2.08, 6.97, 26.2], [4.59, 2.83, 26.21], [-2.25, 6.52, 26.43], [-0.13, 2.3, 26.26], [4.58, 7.52, 27.57], [7.01, 3.81, 27.53], [4.28, 0.38, 27.57], [2.09, 4.1, 26.0], [1.67, 4.49, 28.7], [6.27, 1.77, 48.87], [-2.35, 4.45, 48.77], [-0.97, 3.65, 48.75], [-0.96, 5.25, 48.77], [1.11, 1.78, 47.57], [-0.38, 2.64, 47.57], [-0.38, 0.92, 47.57], [6.27, 1.78, 46.79], [7.72, 1.78, 46.49], [0.93, 0.37, 46.49], [0.93, 3.19, 46.49], [6.37, 4.44, 45.87], [-0.7, 3.19, 45.87], [-0.7, 5.69, 45.87], [-1.42, 4.44, 45.51], [-0.89, 1.78, 44.82], [0.62, 0.91, 44.82], [0.62, 2.65, 44.82], [7.27, 1.78, 43.53], [-3.45, 7.97, 43.53], [1.15, 3.59, 43.53], [-1.42, 4.45, 43.43], [0.12, 1.78, 42.17], [0.67, 4.46, 42.07], [-2.47, 6.25, 42.07], [6.78, 2.64, 42.08], [-0.41, 4.45, 40.78], [-1.93, 5.32, 40.78], [-1.92, 3.57, 40.78], [0.12, 1.78, 40.1], [1.56, 1.78, 39.75], [-0.6, 3.03, 39.75], [8.63, 0.54, 39.74], [0.22, 4.45, 39.1], [-2.24, 5.86, 39.1], [7.0, 3.02, 39.1], [1.66, 4.45, 38.74], [-2.43, 4.44, 38.07], [-0.91, 3.57, 38.07], [-0.92, 5.32, 38.06], [1.11, 1.78, 36.77], [-0.37, 2.64, 36.77], [-0.38, 0.92, 36.77], [1.66, 4.45, 36.67], [-1.42, 4.45, 35.41], [-0.87, 1.79, 35.31], [0.61, 0.92, 35.31], [0.62, 2.64, 35.32], [7.29, 1.8, 34.0], [-3.47, 7.99, 34.0], [1.16, 3.57, 34.05], [-1.43, 4.45, 33.34], [0.02, 4.45, 33.02], [-2.14, 5.7, 32.96], [7.1, 3.2, 32.94], [7.91, 1.79, 32.32], [0.83, 0.52, 32.32], [0.84, 3.02, 32.38], [0.12, 1.78, 32.02], [0.65, 4.45, 31.37], [-2.43, 6.26, 31.25], [6.81, 2.65, 31.2], [-0.28, 4.42, 29.95], [-1.73, 5.2, 30.18], [-1.81, 3.6, 29.89], [0.05, 1.84, 29.94], [1.65, 4.44, 48.87], [2.27, 7.12, 48.77], [3.65, 6.32, 48.75], [3.65, 7.91, 48.77], [5.73, 4.45, 47.57], [4.23, 5.31, 47.57], [4.24, 3.58, 47.57], [1.66, 4.44, 46.79], [3.1, 4.44, 46.49], [5.55, 3.03, 46.49], [5.55, 5.86, 46.49], [1.75, 7.11, 45.87], [3.92, 5.86, 45.87], [8.53, 0.36, 45.87], [3.2, 7.11, 45.51], [3.73, 4.44, 44.82], [5.24, 3.57, 44.82], [5.23, 5.32, 44.82], [2.65, 4.44, 43.53], [5.78, 2.64, 43.53], [-3.46, 6.25, 43.53], [3.2, 7.11, 43.43], [4.73, 4.45, 42.17], [-3.95, 7.12, 42.07], [6.76, 0.92, 42.07], [2.16, 5.31, 42.08], [4.21, 7.12, 40.78], [2.69, 7.99, 40.78], [2.7, 6.24, 40.78], [4.74, 4.45, 40.1], [6.17, 4.44, 39.75], [4.02, 5.7, 39.75], [4.01, 3.2, 39.74], [4.83, 7.12, 39.1], [6.99, 0.53, 39.1], [2.38, 5.69, 39.1], [-2.96, 7.11, 38.74], [2.19, 7.11, 38.07], [3.7, 6.24, 38.07], [3.69, 7.98, 38.06], [5.73, 4.44, 36.77], [4.24, 5.31, 36.77], [4.23, 3.59, 36.77], [-2.96, 7.11, 36.67], [3.19, 7.11, 35.41], [3.75, 4.46, 35.31], [5.23, 3.59, 35.31], [5.24, 5.31, 35.32], [2.67, 4.45, 34.05], [5.77, 2.66, 34.0], [-3.46, 6.24, 34.01], [3.2, 7.12, 33.35], [4.64, 7.11, 32.95], [7.09, 0.37, 32.97], [2.48, 5.87, 33.03], [3.31, 4.44, 32.38], [5.47, 3.2, 32.31], [5.46, 5.7, 32.32], [4.74, 4.45, 32.02], [-3.98, 7.09, 31.21], [6.76, 0.89, 31.25], [2.18, 5.34, 31.38], [4.17, 7.01, 29.86], [2.75, 7.73, 30.22], [2.71, 6.09, 29.95], [4.79, 4.44, 29.95], [-2.96, 7.1, 48.87], [2.27, 1.79, 48.77], [3.65, 0.99, 48.75], [3.65, 2.58, 48.77], [1.11, 7.11, 47.57], [-0.38, 7.97, 47.57], [-0.38, 6.25, 47.57], [-2.96, 7.11, 46.79], [-1.51, 7.11, 46.49], [0.93, 5.7, 46.49], [5.55, 0.53, 46.49], [1.75, 1.78, 45.87], [3.92, 0.53, 45.87], [3.92, 3.03, 45.87], [3.2, 1.78, 45.51], [-0.89, 7.11, 44.82], [0.62, 6.24, 44.82], [0.62, 7.98, 44.82], [-1.97, 7.1, 43.53], [1.16, 5.31, 43.53], [5.77, 0.92, 43.53], [3.2, 1.78, 43.43], [0.12, 7.11, 42.17], [5.28, 1.79, 42.07], [2.15, 3.59, 42.07], [-2.45, 7.97, 42.08], [4.21, 1.79, 40.78], [2.69, 2.66, 40.78], [2.7, 0.91, 40.78], [0.12, 7.11, 40.1], [1.56, 7.11, 39.75], [4.02, 0.37, 39.75], [-0.61, 5.87, 39.74], [4.83, 1.79, 39.1], [2.37, 3.2, 39.1], [2.38, 0.36, 39.1], [6.27, 1.78, 38.74], [2.19, 1.78, 38.07], [3.7, 0.91, 38.07], [3.69, 2.65, 38.06], [1.11, 7.1, 36.77], [-0.37, 7.97, 36.77], [-0.38, 6.25, 36.77], [6.27, 1.78, 36.67], [3.19, 1.78, 35.41], [-0.87, 7.12, 35.31], [0.61, 6.25, 35.31], [0.62, 7.97, 35.32], [-1.96, 7.12, 34.01], [1.16, 5.31, 34.06], [5.78, 0.92, 34.02], [3.21, 1.77, 33.34], [4.65, 1.79, 32.95], [2.48, 3.03, 33.01], [2.47, 0.54, 32.96], [-1.33, 7.13, 32.34], [0.84, 5.87, 32.41], [5.45, 0.38, 32.34], [0.12, 7.12, 32.06], [5.27, 1.79, 31.22], [2.18, 3.56, 31.37], [2.14, 0.0, 31.24], [4.07, 1.89, 30.04], [2.64, 2.77, 29.9], [2.62, 1.14, 30.13], [0.25, 6.9, 30.04]], "relaxed_positions_A": [[9.16, 0.04, 7.14], [6.93, 3.9, 7.13], [4.7, 0.04, 7.13], [2.32, 0.72, 8.42], [-0.51, 5.63, 8.42], [6.93, 1.33, 8.43], [5.15, 5.63, 8.43], [2.31, 1.35, 11.18], [0.01, 5.32, 11.18], [6.92, 1.33, 11.24], [4.6, 5.32, 11.18], [4.62, 2.66, 12.14], [2.31, 6.66, 12.14], [0.0, 2.66, 12.14], [-2.31, 6.66, 12.14], [4.62, 2.66, 14.96], [2.31, 6.66, 14.96], [0.0, 2.66, 14.96], [-2.31, 6.66, 14.96], [-2.31, 4.0, 15.91], [-4.62, 7.99, 15.91], [2.31, 4.0, 15.91], [0.0, 7.99, 15.91], [-2.31, 4.0, 18.73], [-4.62, 7.99, 18.73], [2.31, 4.0, 18.73], [0.0, 7.99, 18.73], [0.0, 5.33, 19.68], [2.31, 1.33, 19.68], [4.62, 5.33, 19.68], [6.92, 1.33, 19.68], [0.0, 5.33, 22.5], [2.31, 1.33, 22.5], [4.62, 5.33, 22.5], [6.92, 1.33, 22.5], [2.3, 6.66, 23.44], [4.63, 2.65, 23.41], [-2.31, 6.65, 23.52], [-0.02, 2.65, 23.44], [2.08, 6.69, 26.29], [4.78, 2.66, 26.22], [-2.29, 6.5, 26.35], [-0.14, 2.24, 26.26], [4.58, 7.48, 27.58], [7.1, 3.89, 27.56], [4.31, 0.19, 27.52], [2.23, 3.74, 26.11], [1.63, 4.71, 28.73], [6.29, 1.86, 48.87], [-2.32, 4.54, 48.77], [-0.94, 3.74, 48.76], [-0.94, 5.34, 48.78], [1.14, 1.87, 47.57], [-0.35, 2.73, 47.58], [-0.35, 1.01, 47.58], [6.3, 1.87, 46.8], [7.75, 1.87, 46.5], [0.96, 0.46, 46.5], [0.96, 3.28, 46.5], [6.4, 4.53, 45.88], [-0.67, 3.28, 45.87], [-0.67, 5.78, 45.88], [-1.39, 4.53, 45.52], [-0.86, 1.87, 44.83], [0.65, 1.0, 44.83], [0.65, 2.74, 44.82], [7.29, 1.86, 43.54], [-3.42, 8.06, 43.54], [1.18, 3.68, 43.54], [-1.39, 4.54, 43.44], [0.14, 1.87, 42.18], [0.7, 4.55, 42.08], [-2.44, 6.34, 42.08], [6.8, 2.73, 42.09], [-0.38, 4.54, 40.78], [-1.9, 5.41, 40.78], [-1.89, 3.66, 40.79], [0.15, 1.87, 40.11], [1.59, 1.87, 39.75], [-0.57, 3.12, 39.75], [8.65, 0.63, 39.75], [0.24, 4.54, 39.11], [-2.22, 5.95, 39.1], [7.02, 3.11, 39.11], [1.68, 4.54, 38.75], [-2.4, 4.53, 38.07], [-0.89, 3.66, 38.07], [-0.89, 5.41, 38.07], [1.14, 1.86, 36.78], [-0.35, 2.73, 36.78], [-0.36, 1.01, 36.78], [1.69, 4.54, 36.68], [-1.39, 4.54, 35.42], [-0.84, 1.88, 35.32], [0.64, 1.01, 35.32], [0.65, 2.73, 35.33], [7.31, 1.88, 34.02], [-3.44, 8.08, 34.02], [1.19, 3.66, 34.04], [-1.4, 4.54, 33.35], [0.05, 4.53, 33.01], [-2.11, 5.8, 32.99], [7.12, 3.3, 32.98], [7.93, 1.88, 32.34], [0.85, 0.62, 32.35], [0.87, 3.11, 32.37], [0.14, 1.87, 32.02], [0.67, 4.53, 31.35], [-2.41, 6.36, 31.28], [6.82, 2.75, 31.24], [-0.3, 4.52, 29.94], [-1.73, 5.31, 30.19], [-1.82, 3.68, 29.9], [-0.05, 1.81, 29.96], [1.68, 4.53, 48.87], [2.29, 7.21, 48.77], [3.68, 6.41, 48.76], [3.68, 8.0, 48.78], [5.75, 4.53, 47.57], [4.26, 5.4, 47.58], [4.26, 3.67, 47.58], [1.68, 4.53, 46.8], [3.13, 4.53, 46.5], [5.58, 3.12, 46.5], [5.58, 5.95, 46.5], [1.78, 7.2, 45.88], [3.94, 5.95, 45.87], [8.56, 0.45, 45.88], [3.22, 7.2, 45.52], [3.76, 4.53, 44.83], [5.26, 3.66, 44.83], [5.26, 5.41, 44.82], [2.68, 4.53, 43.54], [5.81, 2.73, 43.54], [-3.43, 6.34, 43.54], [3.22, 7.2, 43.44], [4.76, 4.54, 42.18], [-3.92, 7.21, 42.08], [6.79, 1.01, 42.08], [2.19, 5.4, 42.09], [4.23, 7.21, 40.78], [2.72, 8.07, 40.78], [2.72, 6.33, 40.79], [4.76, 4.54, 40.11], [6.2, 4.53, 39.75], [4.05, 5.78, 39.75], [4.04, 3.29, 39.75], [4.86, 7.21, 39.11], [7.01, 0.62, 39.1], [2.41, 5.78, 39.11], [-2.93, 7.2, 38.75], [2.21, 7.2, 38.07], [3.73, 6.33, 38.07], [3.72, 8.07, 38.07], [5.75, 4.53, 36.78], [4.27, 5.4, 36.78], [4.26, 3.68, 36.78], [-2.93, 7.2, 36.68], [3.22, 7.2, 35.42], [3.77, 4.55, 35.32], [5.25, 3.67, 35.32], [5.27, 5.4, 35.33], [2.69, 4.53, 34.05], [5.8, 2.75, 34.02], [-3.44, 6.33, 34.02], [3.22, 7.21, 33.36], [4.66, 7.2, 32.98], [7.11, 0.46, 32.99], [2.51, 5.95, 33.03], [3.34, 4.53, 32.38], [5.5, 3.3, 32.34], [5.48, 5.8, 32.35], [4.77, 4.54, 32.03], [-3.96, 7.2, 31.26], [6.78, 0.99, 31.29], [2.22, 5.43, 31.37], [4.21, 7.15, 29.88], [2.75, 7.86, 30.21], [2.72, 6.23, 29.95], [4.9, 4.65, 29.98], [-2.94, 7.19, 48.87], [2.29, 1.88, 48.77], [3.68, 1.08, 48.76], [3.68, 2.67, 48.78], [1.14, 7.2, 47.57], [-0.35, 8.06, 47.58], [-0.35, 6.34, 47.58], [-2.93, 7.2, 46.8], [-1.48, 7.2, 46.5], [0.96, 5.79, 46.5], [5.58, 0.62, 46.5], [1.78, 1.87, 45.88], [3.94, 0.62, 45.87], [3.94, 3.12, 45.88], [3.22, 1.87, 45.52], [-0.86, 7.2, 44.83], [0.65, 6.33, 44.83], [0.65, 8.07, 44.82], [-1.94, 7.19, 43.54], [1.19, 5.4, 43.54], [5.8, 1.01, 43.54], [3.22, 1.87, 43.44], [0.14, 7.2, 42.18], [5.31, 1.88, 42.08], [2.18, 3.67, 42.08], [-2.43, 8.06, 42.09], [4.23, 1.88, 40.78], [2.72, 2.75, 40.78], [2.72, 1.0, 40.79], [0.15, 7.2, 40.11], [1.59, 7.2, 39.75], [4.05, 0.46, 39.75], [-0.58, 5.96, 39.75], [4.86, 1.88, 39.11], [2.4, 3.29, 39.1], [2.41, 0.45, 39.11], [6.3, 1.87, 38.75], [2.21, 1.87, 38.07], [3.73, 1.0, 38.07], [3.72, 2.74, 38.07], [1.14, 7.19, 36.78], [-0.35, 8.06, 36.78], [-0.36, 6.34, 36.78], [6.3, 1.87, 36.68], [3.22, 1.87, 35.42], [-0.84, 7.21, 35.32], [0.64, 6.34, 35.32], [0.65, 8.06, 35.33], [-1.93, 7.21, 34.03], [1.19, 5.4, 34.05], [5.8, 1.01, 34.04], [3.23, 1.87, 33.36], [4.67, 1.88, 33.0], [2.51, 3.11, 33.02], [2.5, 0.63, 33.0], [-1.3, 7.22, 32.37], [0.87, 5.95, 32.39], [5.47, 0.46, 32.37], [0.15, 7.2, 32.09], [5.28, 1.89, 31.29], [2.21, 3.64, 31.36], [2.18, 0.11, 31.29], [4.07, 2.14, 30.18], [2.68, 2.85, 29.81], [2.54, 1.3, 30.19], [0.25, 7.05, 30.08]], "largest_force_eV_per_A": 0.052}, "notes_on_the_results": {"warnings": ["InSb's bare levels, and so the dipole, are those of its partly filled plane, and may be far from a real surface's. So may the line-up, where the crystals hardly bond.", "r²SCAN inverts InSb's bands, at least with spin–orbit coupling, so its shifts are those of its p and s levels at Γ, which were told apart once beforehand. Its edges are less sure for that.", "Alone, the slab of MgB₉N has states deep in its gap, as a face that isn't fully reconstructed does. Its bare levels, the dipole and the work may therefore be far from a real surface's, and so may the line-up where the crystals hardly bond.", "The joined cell has next to no gap in r²SCAN, so the offsets depend on how the states there are filled.", "The joined cell has rearranged, moving an atom of Sb in InSb by 1.6 Å, and another search could end elsewhere.", "Alone, the slab of InSb has rearranged, moving an atom of Sb by 2.8 Å. Its bare levels are that slab's, and the work is measured against it."]}, "run_times": ["structure search with the learned potential PET-MAD and D3 (246 atoms): 589 s on 16 vCPUs (Intel Xeon).", "r²SCAN+rVV10 potentials and edges of a bulk crystal in our DFT code, 2 runs (2 to 22 atoms): 4 to 5 s each on 16 vCPUs (AMD EPYC).", "HSE06 band edges of a bulk crystal in our DFT code, 2 runs (2 to 22 atoms): 6 to 10 s each on 16 vCPUs (AMD EPYC, Intel Xeon).", "r²SCAN+rVV10 relaxation of a slab in our DFT code, 5 runs (48 to 246 atoms): 77 to 1,258 s each on 16 vCPUs (Intel Xeon).", "r²SCAN+rVV10 single point of a slab in our DFT code, 5 runs (48 to 246 atoms): 70 to 874 s each on 16 vCPUs (Intel Xeon)."]}